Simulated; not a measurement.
{"series": "Thermal ALD from CoCl2 and Al(CH3)3", "what_changes": "the film or its face", "about": "These values are gathered from the members' own records, and the series may have further members that aren't given here. A pair of members is compared in the methods that have both. The methods disagree on it if two put it in opposite orders, each by more than any stated margin, and it's otherwise too close to tell if one is within that margin. Signs are counted likewise. A percentage is null where the mean size is within the margin. Agreement between methods doesn't show that they're right.", "quantities": [{"quantity": "the lowest temperature at which the precursor by itself goes on depositing its metal, or a carbide, nitride, oxide or phosphide of it, in K", "methods_and_checks": ["Our own mean-field simulations of thermal ALD on one face of the film, every 25 °C from 50 to 650 °C, with rate constants from plane-wave DFT: rev-vdW-DF2's structures and vibrations, and each functional's single points. Doses are 10 Pa of the precursor for 2 s and 100 Pa of each co-reactant for 10 s. optB88-vdW is close kin to rev-vdW-DF2, and RPBE has no dispersion, which can give a molecule a false barrier to landing. The model has only the film's own surface and buries free carbon only where a quantity says so, so it can miss the decomposition that ends a real window. It assumes that by-products never return, so that an uphill cycle can run, that a dose of Si or B limits itself, and that just one layer of a compound film can react in a cycle, and mixes freely. It also assumes that H and a co-reactant's own species don't crowd the precursor's, though in DFT's layers they do. Many windows rest on that, so a note gives rev-vdW-DF2's value with shared crowding where it differs. Each cycle has its own list of steps, whose choice can change a carbon-bearing precursor's growth hundreds of times, and decide whether there is any. A full layer can jam, since a step's products need their whole size in it, which can give a false lack of growth. Growth can be very sensitive to those sizes: making one residue 7% smaller cut one cycle's a hundredfold, and giving fragments that differ only in H their own sizes, in place of one, moved some onsets by over 200 K, in several functionals alike. Growth counts as the film's where it's near its composition, the precursor doesn't go on depositing with its residues, and no one foreign solid stays favoured, with over one atom a nm² of its foreign elements on the face, through all the doses (in unlimited growth, the precursor's) of the last cycle, or of most of the last ones where they swing. One usually is after some dose, so a real film may be impure. Growth doesn't count as self-limited where a longer dose of the precursor, or of a co-reactant with Al or Zn, was found to raise the deposit steeply, to several layers. All four functionals put every checked deposition from a halide, a carbonyl or RuO4 too far uphill, by about half of its enthalpy's mean size, so a lack of growth, or etching, may be false even where they agree. This model missed our pass mark against published processes (70% of each outcome right, and temperatures within 50 K, better than guessing their median and 75% in order). So did an earlier version, whose cases guided its changes. It ran at its own doses, on flat faces, and is fitted to no case, but wasn't built blind to any. Growth counted, self-limited or not, at any temperature that the paper tried, unless one foreign solid stayed favoured. The figures are rev-vdW-DF2's. Its new cases are too few for a pass. Of 6 processes that grew the metal, it grew it in 3, but all of those are just old cases with one more dose. In 6 that grew an oxide or a nitride, it grew no metal, but nothing else either. For 7 precursors, its temperatures of decomposition were a mean 219 K from the published ones (42% of the absolute temperature; +162 K with its sign), or 120 K (23%; +40 K) if their carbon can become graphite, against 85 K for guessing their median. Many of the published ones are only upper bounds, and one is disputed. On the old cases, which are no test of the changes, it grew the metal in 19 of the 24 that did (RPBE in 4, and rev-vdW-DF2 in 2 if every adsorbate crowds every other), and wrongly in 3 of the 11 that didn't. It was off by 78 K (16%; +58 K) in 18 lowest reported temperatures of growth, against 47 K for guessing, and by 267 K (50%; +255 K) in 8 of decomposition, or 126 K (24%; +37 K) with graphite, against 86 K. Temperatures outside 50 to 650 °C count as those ends, and without graphite 9 of the 15 precursors didn't decompose below 650 °C. Most of the processes that grew the metal burn the ligands of Ru, Rh or Ir, and none confirms the model's growth from a chloride, or of a silicide or an aluminide. The model also missed our pass mark on published processes for Co, Cu, Ni, Pt, W and four nitrides, with no silicide or aluminide among them. They were listed beforehand, but the model was then changed after runs on closely related cycles, and a few weren't calculated. In rev-vdW-DF2 it grew the metal in 13 of 15 that did (7 if every adsorbate crowds every other, and 4 in RPBE), though two of those were only a Cu precursor's own decomposition. The count stayed at 13 until more of nitrogen's steps were added, which made it 14, but that came after these results had been seen, so the gain is no test. It grew the metal in just 2 of 12 more that had been set aside as poorer tests. It grew a conducting nitride in 2 of 10 that did, and only from 450 °C. Of 28 that gave an oxide, another nitride or nothing, it wrongly grew the conductor in 11 (4 with that crowding), and nothing in 14. With O₂ or O₃ as the only co-reactant, all 12 processes of Co, Cu, Ni and W really gave oxides, but it gave the metal in 7. It was off by a mean 122 K (23% of the absolute temperature; +89 K with its sign) in 11 lowest reported temperatures of growth, most of all on the nitrides, against 79 K for guessing their median. In 11 temperatures of decomposition, many only bounds and none on Cu or Ni, it was off by 264 K (51%; +264 K), or 135 K (26%; +84 K) with graphite, against 66 K. Those figures count as 650 °C the 2 that didn't grow below that, and the 7 that didn't decompose (1 with graphite)."], "members": [{"member": "Co(0001)", "note": "None up to 923 K in r²SCAN+rVV10 and RPBE. For this halide the functionals may err downhill. rev-vdW-DF2's enthalpy of 1/2 [CoCl2]2(g) → Co(s) + Cl2(g) at 25 °C is 0.99 eV, 40% under ωB97M-V's 1.66 (which uses the metal's measured sublimation), and optB88-vdW's is near it. So their growth, above all by the precursor alone, may be false or begin too cold. In rev-vdW-DF2 CoCl2's dose is over 10,000 times its vapour pressure at 50 to 225 °C, so it would probably just condense there. The model doesn't let it, so any growth there may be false.", "rev-vdW-DF2": 573.0, "optB88-vdW": 623.0}, {"member": "CoAl(110)", "note": "None up to 923 K in r²SCAN+rVV10 and RPBE. For this halide the functionals may err downhill. rev-vdW-DF2's enthalpy of 1/2 [CoCl2]2(g) → Co(s) + Cl2(g) at 25 °C is 0.99 eV, 40% under ωB97M-V's 1.66 (which uses the metal's measured sublimation), and optB88-vdW's is near it. So their growth, above all by the precursor alone, may be false or begin too cold. Any metal from the precursor by itself grows at this compound face's rates, though it would soon cover the face, so such growth may be false. In rev-vdW-DF2 CoCl2's dose is over 10,000 times its vapour pressure at 50 to 225 °C, so it would probably just condense there. The model doesn't let it, so any growth there may be false.", "rev-vdW-DF2": 573.0, "optB88-vdW": 598.0}], "agreement": {"margin": 25.0, "optB88-vdW against rev-vdW-DF2": {"on_each_member's_sign": {"agree": 2, "disagree": 0}, "on_each_pair's_order": {"agree": 0, "disagree": 0, "too_close_to_tell": 1}, "mean_difference": 37.5, "mean_absolute_difference_as_percent_of_the_mean_size": 6.5, "mean_absolute_difference_in_changes_between_members_as_percent_of_their_mean_size": null}}}, {"quantity": "the width of the film's window of self-limited growth up to 400 °C, in K (25 for each temperature in it)", "methods_and_checks": ["Our own mean-field simulations of thermal ALD on one face of the film, every 25 °C from 50 to 650 °C, with rate constants from plane-wave DFT: rev-vdW-DF2's structures and vibrations, and each functional's single points. Doses are 10 Pa of the precursor for 2 s and 100 Pa of each co-reactant for 10 s. optB88-vdW is close kin to rev-vdW-DF2, and RPBE has no dispersion, which can give a molecule a false barrier to landing. The model has only the film's own surface and buries free carbon only where a quantity says so, so it can miss the decomposition that ends a real window. It assumes that by-products never return, so that an uphill cycle can run, that a dose of Si or B limits itself, and that just one layer of a compound film can react in a cycle, and mixes freely. It also assumes that H and a co-reactant's own species don't crowd the precursor's, though in DFT's layers they do. Many windows rest on that, so a note gives rev-vdW-DF2's value with shared crowding where it differs. Each cycle has its own list of steps, whose choice can change a carbon-bearing precursor's growth hundreds of times, and decide whether there is any. A full layer can jam, since a step's products need their whole size in it, which can give a false lack of growth. Growth can be very sensitive to those sizes: making one residue 7% smaller cut one cycle's a hundredfold, and giving fragments that differ only in H their own sizes, in place of one, moved some onsets by over 200 K, in several functionals alike. Growth counts as the film's where it's near its composition, the precursor doesn't go on depositing with its residues, and no one foreign solid stays favoured, with over one atom a nm² of its foreign elements on the face, through all the doses (in unlimited growth, the precursor's) of the last cycle, or of most of the last ones where they swing. One usually is after some dose, so a real film may be impure. Growth doesn't count as self-limited where a longer dose of the precursor, or of a co-reactant with Al or Zn, was found to raise the deposit steeply, to several layers. All four functionals put every checked deposition from a halide, a carbonyl or RuO4 too far uphill, by about half of its enthalpy's mean size, so a lack of growth, or etching, may be false even where they agree. This model missed our pass mark against published processes (70% of each outcome right, and temperatures within 50 K, better than guessing their median and 75% in order). So did an earlier version, whose cases guided its changes. It ran at its own doses, on flat faces, and is fitted to no case, but wasn't built blind to any. Growth counted, self-limited or not, at any temperature that the paper tried, unless one foreign solid stayed favoured. The figures are rev-vdW-DF2's. Its new cases are too few for a pass. Of 6 processes that grew the metal, it grew it in 3, but all of those are just old cases with one more dose. In 6 that grew an oxide or a nitride, it grew no metal, but nothing else either. For 7 precursors, its temperatures of decomposition were a mean 219 K from the published ones (42% of the absolute temperature; +162 K with its sign), or 120 K (23%; +40 K) if their carbon can become graphite, against 85 K for guessing their median. Many of the published ones are only upper bounds, and one is disputed. On the old cases, which are no test of the changes, it grew the metal in 19 of the 24 that did (RPBE in 4, and rev-vdW-DF2 in 2 if every adsorbate crowds every other), and wrongly in 3 of the 11 that didn't. It was off by 78 K (16%; +58 K) in 18 lowest reported temperatures of growth, against 47 K for guessing, and by 267 K (50%; +255 K) in 8 of decomposition, or 126 K (24%; +37 K) with graphite, against 86 K. Temperatures outside 50 to 650 °C count as those ends, and without graphite 9 of the 15 precursors didn't decompose below 650 °C. Most of the processes that grew the metal burn the ligands of Ru, Rh or Ir, and none confirms the model's growth from a chloride, or of a silicide or an aluminide. The model also missed our pass mark on published processes for Co, Cu, Ni, Pt, W and four nitrides, with no silicide or aluminide among them. They were listed beforehand, but the model was then changed after runs on closely related cycles, and a few weren't calculated. In rev-vdW-DF2 it grew the metal in 13 of 15 that did (7 if every adsorbate crowds every other, and 4 in RPBE), though two of those were only a Cu precursor's own decomposition. The count stayed at 13 until more of nitrogen's steps were added, which made it 14, but that came after these results had been seen, so the gain is no test. It grew the metal in just 2 of 12 more that had been set aside as poorer tests. It grew a conducting nitride in 2 of 10 that did, and only from 450 °C. Of 28 that gave an oxide, another nitride or nothing, it wrongly grew the conductor in 11 (4 with that crowding), and nothing in 14. With O₂ or O₃ as the only co-reactant, all 12 processes of Co, Cu, Ni and W really gave oxides, but it gave the metal in 7. It was off by a mean 122 K (23% of the absolute temperature; +89 K with its sign) in 11 lowest reported temperatures of growth, most of all on the nitrides, against 79 K for guessing their median. In 11 temperatures of decomposition, many only bounds and none on Cu or Ni, it was off by 264 K (51%; +264 K), or 135 K (26%; +84 K) with graphite, against 66 K. Those figures count as 650 °C the 2 that didn't grow below that, and the 7 that didn't decompose (1 with graphite)."], "members": [{"member": "Co(0001)", "note": "For this halide the functionals may err downhill. rev-vdW-DF2's enthalpy of 1/2 [CoCl2]2(g) → Co(s) + Cl2(g) at 25 °C is 0.99 eV, 40% under ωB97M-V's 1.66 (which uses the metal's measured sublimation), and optB88-vdW's is near it. So their growth, above all by the precursor alone, may be false or begin too cold. AlCl leaves as fast as its vapour pressure in the model allows at 325 and 375 °C in r²SCAN+rVV10. That rate is an upper bound, and the pressure can be several powers of ten off, so any etching, onset or end of growth there is unsure. In rev-vdW-DF2 CoCl2's dose is over 10,000 times its vapour pressure at 50 to 225 °C, so it would probably just condense there. The model doesn't let it, so any growth there may be false. At 275 to 375 °C in r²SCAN+rVV10 growth counts as unlimited only because it's over 30 atoms a nm². It may be saturated, since one layer of Al can reduce about 70 of a monohalide. At 350 to 375 °C in rev-vdW-DF2; 200 °C in RPBE the cycles don't settle, but swing, and their mean is given. Such swings need the model's uniform layer, and may not be real. Near or below the simulated amounts of C*, DFT's layers rebuild the face or react, so their saturation is unsure, and a real face may go on reacting.", "rev-vdW-DF2": 0.0, "r²SCAN+rVV10": 0.0, "optB88-vdW": 0.0, "RPBE": 0.0}, {"member": "CoAl(110)", "note": "For this halide the functionals may err downhill. rev-vdW-DF2's enthalpy of 1/2 [CoCl2]2(g) → Co(s) + Cl2(g) at 25 °C is 0.99 eV, 40% under ωB97M-V's 1.66 (which uses the metal's measured sublimation), and optB88-vdW's is near it. So their growth, above all by the precursor alone, may be false or begin too cold. Any metal from the precursor by itself grows at this compound face's rates, though it would soon cover the face, so such growth may be false. In rev-vdW-DF2 CoCl2's dose is over 10,000 times its vapour pressure at 50 to 225 °C, so it would probably just condense there. The model doesn't let it, so any growth there may be false. At 225 to 250 °C in r²SCAN+rVV10; 350 to 400 °C in RPBE the cycles don't settle, but swing, and their mean is given. Such swings need the model's uniform layer, and may not be real. In rev-vdW-DF2 at 225 to 400 °C a dose converts or removes nearly all of the main solid in the one layer within reach, so with a deeper reach it might go on.", "rev-vdW-DF2": 0.0, "r²SCAN+rVV10": 0.0, "optB88-vdW": 0.0, "RPBE": 0.0}], "agreement": {"margin": 25.0, "all methods but RPBE": {"on_each_member's_sign": {"agree": 0, "disagree": 0, "too_close_to_tell": 2}, "on_each_pair's_order": {"agree": 0, "disagree": 0, "too_close_to_tell": 1}}, "all methods": {"on_each_member's_sign": {"agree": 0, "disagree": 0, "too_close_to_tell": 2}, "on_each_pair's_order": {"agree": 0, "disagree": 0, "too_close_to_tell": 1}}, "r²SCAN+rVV10 against rev-vdW-DF2": {"on_each_member's_sign": {"agree": 0, "disagree": 0, "too_close_to_tell": 2}, "on_each_pair's_order": {"agree": 0, "disagree": 0, "too_close_to_tell": 1}, "mean_difference": 0.0, "mean_absolute_difference_as_percent_of_the_mean_size": null, "mean_absolute_difference_in_changes_between_members_as_percent_of_their_mean_size": null}, "optB88-vdW against rev-vdW-DF2": {"on_each_member's_sign": {"agree": 0, "disagree": 0, "too_close_to_tell": 2}, "on_each_pair's_order": {"agree": 0, "disagree": 0, "too_close_to_tell": 1}, "mean_difference": 0.0, "mean_absolute_difference_as_percent_of_the_mean_size": null, "mean_absolute_difference_in_changes_between_members_as_percent_of_their_mean_size": null}, "RPBE against rev-vdW-DF2": {"on_each_member's_sign": {"agree": 0, "disagree": 0, "too_close_to_tell": 2}, "on_each_pair's_order": {"agree": 0, "disagree": 0, "too_close_to_tell": 1}, "mean_difference": 0.0, "mean_absolute_difference_as_percent_of_the_mean_size": null, "mean_absolute_difference_in_changes_between_members_as_percent_of_their_mean_size": null}}}]}